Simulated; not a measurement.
{"formula": "RbBeInF6", "space_group": "P2_1/m", "property": "orbital make-up of the electronic states", "method": {"name": "r²SCAN, with Löwdin's projections of the states", "program": "our DFT code", "known_error": "In our tests on 61 crystals, our DFT code and VASP agreed within 0.05 eV on a centre and 1 point on a share nine times in ten, but another choice of orbitals often changes a share by 10 to 60% of itself, and typically moves a centre by 0.1 eV, or by 0.3 for an early metal's d and 0.7 for a metal's p."}, "notes": ["Our DFT code projects the states on free atoms' orbitals, made orthogonal by Löwdin's method, and our own script averages over energy, so counts and shares are approximate.", "A shell's centre is the mean energy of the middle 80% of its filled states, over all its element's atoms, and its marks are the means around their 10% and 90% points. Its count includes its share of the bonds, so a formally empty shell has one too.", "What a shell has below the lowest energy that is counted, as in the 2s bands of N, O and F, is left out, so its count can be short.", "Energies are from the valence-band top, and states are counted down to −12 eV, or −17 for Rb 4p and In 5s. A shell may have gaps between its marks, so its centre is a mean and needn't be a level. Weight in a distant band can pull a mark far out, and the centre too.", "The shares of the highest filled and the lowest empty state are means over any states that are degenerate with them. Those within 0.3 eV can differ, since a flatter band nearby can outweigh that state.", "The rest of the states lies in shells that aren't named, such as most elements' outer s, or in no orbital, as between the atoms. At the lowest empty state it is so large that the named shells are a poor description. Most metals' empty p shells aren't projected on, so their neighbours' counts and shares take in part of that weight.", "These states are calculated without spin–orbit coupling, which would split In 5p and Rb 4p.", "The remaining notes are on the crystal's structure and ground state.", "The gap of a halide in r²SCAN is typically 25 to 35% too narrow, by our tests."], "structure": {"cell": {"a": 6.433, "b": 5.632, "c": 6.956, "beta": 114.25}, "sites": [["Rb", "2e", 0.0793, 0.25, 0.2137], ["Be", "2e", 0.7652, 0.25, 0.5345], ["In", "2e", 0.3955, 0.25, 0.8251], ["F", "2e", 0.5664, 0.25, 0.6016], ["F", "2e", 0.9945, 0.25, 0.7335], ["F", "4f", 0.241, 0.5277, 0.6021], ["F", "4f", 0.3279, 0.0006, 0.032]], "relaxed_in": "r²SCAN", "starting_structure": "a guess, made by putting other elements into another crystal's structure, and relaxing or resizing it with learned potentials"}, "values": {"filled_shells": {"Rb 4p": {"electrons_per_atom": 5.9, "centre_eV": -6.18, "lower_mark_eV": -6.4, "upper_mark_eV": -5.4}, "In 5s": {"electrons_per_atom": 0.4, "centre_eV": -4.39, "lower_mark_eV": -5.1, "upper_mark_eV": -2.7}, "In 5p": {"electrons_per_atom": 0.6, "centre_eV": -2.8, "lower_mark_eV": -4.2, "upper_mark_eV": -1.5}, "F 2p": {"electrons_per_atom": 5.6, "centre_eV": -1.39, "lower_mark_eV": -3.6, "upper_mark_eV": -0.2}}, "shares_within_0.3_eV_of_the_valence_band_top_percent": {"F 2p": 99, "the rest": 1}, "shares_within_0.3_eV_of_the_conduction_band_bottom_percent": {"In 5s": 49, "F 2p": 14, "In 5p": 1, "the rest": 37}, "shares_of_the_highest_filled_state_percent": {"F 2p": 99, "the rest": 1}, "shares_of_the_lowest_empty_state_percent": {"In 5s": 46, "F 2p": 11, "In 5p": 1, "the rest": 42}}, "ground_state": {"method": "r²SCAN", "program": "our DFT code", "energy_above_hull_meV_per_atom": 2, "magnetic_order": "none"}, "notes_on_the_results": {"notes": ["The highest energy at which Rb 4p holds most of the states is −5.97 eV, and the next band begins 0.70 eV above that."]}, "run_times": {"this_property": ["Our DFT code, r²SCAN single point with density of states (18 atoms, 100 k-points, 900-point k-mesh for the density of states): 51 s on 16 vCPUs (Intel Xeon)."]}}